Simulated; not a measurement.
{"formula": "AgTeOF3", "space_group": "P4_2/n", "property": "Bader charges", "method": {"name": "r²SCAN, with Bader's analysis of the density", "program": "our DFT code", "known_error": "In our tests on over 100 crystals, our DFT code's and VASP's mean charges of an element differed by 0.01 e in the median, and by about 0.3 e at most, in perchlorates, where our DFT code's match a calculation with all the electrons."}, "notes": ["A Bader charge is not an oxidation state: in a salt it's usually smaller, and in an alloy it also counts how the atoms share the space.", "Our own script averages the atoms' charges, and gives any maximum of the density on a bond between two like atoms of a non-metal or metalloid to those atoms.", "The values leave out spin–orbit coupling.", "The remaining notes are on the crystal's structure and ground state.", "r²SCAN puts Cu's and Ag's filled d levels too high, so such a compound's gap is typically 1 to 2 eV too narrow, and can close."], "structure": {"origin_choice": 2, "cell": {"a": 9.898, "c": 7.254}, "sites": [["Ag", "2a", 0.25, 0.25, 0.25], ["Ag", "2b", 0.25, 0.25, 0.75], ["Ag", "4c", 0, 0, 0], ["Te", "8g", 0.0942, 0.6224, 0.0432], ["O", "8g", 0.0043, 0.0319, 0.6649], ["F", "8g", 0.0103, 0.2345, 0.3761], ["F", "8g", 0.0779, 0.2516, 0.9795], ["F", "8g", 0.1105, 0.6892, 0.3061]], "relaxed_in": "r²SCAN", "starting_structure": "a guess, made by putting other elements into another crystal's structure, and relaxing or resizing it with learned potentials"}, "values": {"mean_charges_e": {"Ag": 0.81, "Te": 2.61, "O": -1.18, "F": -0.75}, "mean_basin_volumes_Å3": {"Ag": 19.7, "Te": 15.4, "O": 13.3, "F": 13.5}}, "ground_state": {"method": "r²SCAN", "program": "our DFT code", "energy_above_hull_meV_per_atom": 0, "magnetic_order": "none"}, "run_times": {"this_property": ["Our DFT code, r²SCAN single point with Bader charges (48 atoms, 54 k-points): 24 s on 16 vCPUs (AMD EPYC)."]}}